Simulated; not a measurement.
{"material": "Fm-3m PrN(100) on P-3m1 HfS₂(0001)", "family": "junctions of semiconductors and insulators", "design": {"substrate": "HfS2", "film": "PrN", "fit": 1}, "method": "One abrupt interface between two stoichiometric slabs in vacuum, at 0 K, with the film strained to the substrate. Indices are on the axes of each space group's standard setting. Each crystal was relaxed beforehand in r²SCAN+rVV10 in VASP. The learned potential PET-MAD ranked its faces and endings, and with D3 chose the arrangement, and but for magnetic metals and some other magnets set the film's thinning and inner displacements and each slab's far face, which DFT holds as they are. r²SCAN+rVV10 in our DFT code (PAW, 480 eV, dipole correction) relaxed up to 6 Å on each side of the interface, and the same atoms of each slab alone, for up to three pairs of endings. The values are those of the pair with the highest work of separation less the cost of its two cuts, which is the potential's less what the bare slabs gain in DFT. Band edges are those of the unstrained bulk crystals in HSE06, plus any spin–orbit shift from r²SCAN in VASP, lined up by the atoms' potentials in each slab's middle, and followed to the interface along any field there.", "check_against_measurements": {"summary": "The valence offsets were compared with published measurements on 103 pairs, whatever face was measured, and the conduction offsets on 40, many of them derived from measured gaps. They were 0.91 and 0.93 eV off (root mean square). Half of the valence offsets were within 0.38 eV, but 19 missed by over 1 eV, and the worst by 3.9 eV. Sorted afterwards, those with a face that is said to be made neutral by a partly filled plane, or with a warning of a field, did no better than predicting no change, and those with a gap of over 6 eV were about 1.2 eV off. The work and the dipole are unchecked. About a fifth of the library was added after this comparison: most of its magnets, ordered alloys and semimetals, every crystal of over 24 atoms, and those with Pr, Nd or a noble gas.", "properties": {"valence offset": {"bar": "missed, with a mean error in a change of 0.92 eV, against a bar of 0.35 and 1.76 for predicting no change", "least_change_taken_as_resolved": "0.95 eV"}, "conduction offset": {"bar": "missed, with a mean error in a change of 0.70 eV, against a bar of 0.35 and 1.42 for predicting no change", "least_change_taken_as_resolved": "0.95 eV"}}}, "warnings": ["The 4f electrons of Pr are held in the core, as for a trivalent atom, by pslibrary's PAW files with an added f projector that was set by agreement with VASP.", "In real PrN, 4f levels can lie inside this gap, which may then be narrower, and neither code has them.", "Nothing tests how far the two crystals would react in time, or whether this interface could be grown. Other faces, endings or oxygen contents can give very different values."], "caution": "Some of these results are doubtful; see the notes after them.", "substrate": {"formula": "HfS2", "space_group": "P-3m1", "lattice_lengths_A": [3.63, 3.63, 5.885], "face": "(0001)", "cells_in_the_ending": 1, "outer_planes_before_relaxing": "S, Hf at 1.4 Å, S at 2.9 Å", "on_the_relaxed_bare_face": "each element's outermost atom lies at a depth of 0.0 Å for S and 1.4 Å for Hf", "hse06_gap_eV": 1.85, "r2scan_rvv10_gap_without_spin_orbit_coupling_eV": 1.33, "spin_orbit_coupling_included": true, "bare_ionisation_energy_eV": 6.81, "bare_electron_affinity_eV": 4.96}, "film": {"formula": "PrN", "space_group": "Fm-3m", "lattice_lengths_A": [5.202, 5.202, 5.202], "face": "(100)", "cells_in_the_ending": 1, "outer_planes_before_relaxing": "PrN, PrN at 2.6 Å", "on_the_relaxed_bare_face": "each element's outermost atom lies at a depth of 0.0 Å for Pr and 0.1 Å for N", "note": "The lattice lengths are the unstrained crystal's, and the bare levels the strained film's.", "hse06_gap_eV": 0.42, "r2scan_rvv10_gap_without_spin_orbit_coupling_eV": 0.06, "spin_orbit_coupling_included": true, "bare_ionisation_energy_eV": 3.64, "bare_electron_affinity_eV": 3.23}, "fit": "5 cells of PrN(100) on 6 of HfS₂(0001), with [011] along [11-20], in 68.5 Å² and 162 atoms; the film is strained by +2.5% and −1.3% in the plane and −0.2% along its normal", "values": {"valence_offset_eV": 1.33, "conduction_offset_eV": -0.09, "work_of_separation_J_per_m2": 0.65, "shortest_distance_across_A": 3.06, "interface_dipole_eV": -1.83, "alignment": "between types I and II, as the two conduction edges are nearly level"}, "standard_errors": {}, "definitions": {"valence_offset_eV": "The film's valence edge less the substrate's.", "conduction_offset_eV": "The film's conduction edge less the substrate's.", "work_of_separation_J_per_m2": "The energy to part the interface into two relaxed slabs, with the film still strained.", "shortest_distance_across_A": "The shortest distance between an atom of the substrate and one of the film.", "interface_dipole_eV": "How far joining raises the film's levels against the substrate's, from where a common vacuum level puts them."}, "search": ["the learned potential PET-MAD, with D3's dispersion, relaxed 32 placings, and has a work of separation of 1.02 J/m² for this one", "HfS₂ ends, before relaxing and in one cell of its face, in S, Hf at 1.4 Å, S at 2.9 Å", "PrN ends, before relaxing and in one cell of its face, in PrN, PrN at 2.6 Å", "the potential has no spin, and was given La in place of Pr"], "other_endings": [], "bonding": "shortest distance across 3.06 Å (Pr–S, the film's atom first); contacts within 1.17 times their covalent radii and 0.7 Å of both atoms' shortest: Pr–S 10.2 per nm² at 3.06–3.57 Å", "structure": {"cell_A": [[3.63, 0.0, 0.0], [0.0, 18.861, 0.0], [0.0, 0.0, 57.6]], "symbols": "S Hf S S Hf S S Hf S S Hf S S Hf S S Hf S S Hf S S Hf S S Hf S S Hf S S Hf S S Hf S S Hf S S Hf S S Hf S S Hf S S Hf S S Hf S S Hf S S Hf S S Hf S S Hf S S Hf S S Hf S Pr N Pr N Pr N Pr N Pr N Pr N Pr N Pr N Pr N Pr N Pr N Pr N Pr N Pr N Pr N Pr N Pr N Pr N Pr N Pr N Pr N Pr N Pr N Pr N Pr N Pr N Pr N Pr N Pr N Pr N Pr N Pr N Pr N Pr N Pr N Pr N Pr N Pr N Pr N Pr N Pr N Pr N Pr N Pr N Pr N", "substrate_atoms": 72, "positions_from_the_learned_potential_A": [[1.81, 1.04, 6.69], [3.62, 18.85, 8.12], [3.63, 2.09, 9.56], [1.81, 1.05, 12.57], [0.0, 0.0, 14.0], [-0.0, 2.1, 15.44], [1.81, 1.05, 18.45], [0.0, 0.0, 19.89], [-0.0, 2.1, 21.32], [1.84, 1.06, 24.23], [0.02, 0.02, 25.65], [0.02, 2.09, 27.18], [3.63, 4.18, 6.69], [1.81, 3.13, 8.12], [1.81, 5.23, 9.56], [3.63, 4.19, 12.57], [1.81, 3.14, 14.0], [1.81, 5.24, 15.44], [3.63, 4.19, 18.45], [1.81, 3.14, 19.89], [1.81, 5.24, 21.32], [0.02, 4.18, 24.27], [1.84, 3.12, 25.68], [1.84, 5.19, 27.2], [1.81, 7.33, 6.69], [3.62, 6.27, 8.12], [3.63, 8.38, 9.56], [1.81, 7.33, 12.57], [-0.0, 6.29, 14.0], [-0.0, 8.38, 15.44], [1.81, 7.33, 18.45], [-0.0, 6.29, 19.89], [-0.0, 8.38, 21.32], [1.84, 7.31, 24.3], [0.02, 6.24, 25.71], [0.02, 8.38, 27.15], [3.63, 10.47, 6.69], [1.81, 9.42, 8.12], [1.81, 11.52, 9.56], [3.63, 10.48, 12.57], [1.81, 9.43, 14.0], [1.81, 11.53, 15.44], [3.63, 10.48, 18.45], [1.81, 9.43, 19.89], [1.81, 11.53, 21.32], [0.02, 10.49, 24.29], [1.84, 9.43, 25.68], [1.85, 11.54, 27.18], [1.81, 13.61, 6.69], [3.62, 12.56, 8.12], [3.63, 14.66, 9.56], [1.81, 13.62, 12.57], [-0.0, 12.57, 14.0], [-0.0, 14.67, 15.44], [1.81, 13.62, 18.45], [-0.0, 12.57, 19.89], [-0.0, 14.67, 21.32], [1.84, 13.64, 24.27], [0.03, 12.6, 25.68], [0.02, 14.7, 27.13], [3.63, 16.76, 6.69], [1.81, 15.7, 8.12], [1.81, 17.81, 9.56], [3.63, 16.77, 12.57], [1.81, 15.72, 14.0], [1.81, 17.81, 15.44], [3.63, 16.77, 18.45], [1.81, 15.72, 19.89], [1.81, 17.81, 21.32], [0.02, 16.79, 24.24], [1.84, 15.77, 25.66], [1.84, 17.86, 27.15], [0.12, 15.38, 50.91], [1.93, 13.48, 50.81], [1.94, 13.49, 48.36], [0.12, 15.38, 48.45], [0.12, 11.6, 45.74], [1.94, 13.49, 45.74], [1.94, 13.49, 43.15], [0.12, 11.6, 43.15], [0.12, 15.38, 40.55], [1.94, 13.49, 40.55], [1.94, 13.49, 37.95], [0.12, 15.38, 37.95], [0.12, 15.38, 35.36], [1.94, 13.49, 35.36], [1.95, 13.47, 32.72], [0.11, 15.38, 32.73], [0.14, 15.36, 30.15], [1.83, 13.53, 30.34], [0.12, 11.61, 50.91], [1.93, 9.71, 50.81], [1.94, 9.72, 48.36], [0.12, 11.61, 48.45], [0.12, 7.83, 45.74], [1.94, 9.72, 45.74], [1.94, 9.72, 43.15], [0.12, 7.83, 43.15], [0.12, 11.6, 40.55], [1.94, 9.72, 40.55], [1.94, 9.72, 37.95], [0.12, 11.6, 37.95], [0.12, 11.6, 35.36], [1.94, 9.72, 35.36], [1.95, 9.72, 32.73], [0.12, 11.6, 32.72], [0.15, 11.58, 30.06], [1.85, 9.77, 30.35], [0.12, 7.83, 50.91], [1.93, 5.93, 50.81], [1.94, 5.95, 48.36], [0.12, 7.83, 48.45], [0.12, 4.06, 45.74], [1.94, 5.95, 45.74], [1.94, 5.95, 43.15], [0.12, 4.06, 43.15], [0.12, 7.83, 40.55], [1.94, 5.95, 40.55], [1.94, 5.95, 37.95], [0.12, 7.83, 37.95], [0.12, 7.83, 35.36], [1.94, 5.95, 35.36], [1.94, 5.91, 32.73], [0.12, 7.83, 32.74], [0.14, 7.81, 30.17], [1.88, 6.0, 30.35], [0.12, 4.06, 50.91], [1.93, 2.16, 50.81], [1.94, 2.17, 48.36], [0.12, 4.06, 48.45], [0.12, 0.29, 45.74], [1.94, 2.17, 45.74], [1.94, 2.17, 43.15], [0.12, 0.29, 43.15], [0.12, 4.06, 40.55], [1.94, 2.17, 40.55], [1.94, 2.17, 37.95], [0.12, 4.06, 37.95], [0.12, 4.06, 35.36], [1.94, 2.17, 35.36], [1.94, 2.17, 32.69], [0.12, 4.05, 32.69], [0.13, 4.04, 30.02], [1.85, 2.23, 30.29], [0.12, 0.29, 50.91], [1.93, 17.25, 50.81], [1.94, 17.26, 48.36], [0.12, 0.29, 48.45], [0.12, 15.38, 45.74], [1.94, 17.26, 45.74], [1.94, 17.26, 43.15], [0.12, 15.38, 43.15], [0.12, 0.29, 40.55], [1.94, 17.26, 40.55], [1.94, 17.26, 37.95], [0.12, 0.29, 37.95], [0.12, 0.29, 35.36], [1.94, 17.26, 35.36], [1.94, 17.27, 32.73], [0.12, 0.3, 32.68], [0.15, 0.27, 30.06], [1.86, 17.3, 30.35]], "relaxed_positions_A": [[1.81, 1.04, 6.69], [3.62, 18.85, 8.12], [3.63, 2.09, 9.56], [1.81, 1.05, 12.57], [0.0, 0.0, 14.0], [0.0, 2.1, 15.44], [1.81, 1.05, 18.45], [0.0, 0.0, 19.89], [0.0, 2.1, 21.32], [1.83, 1.06, 24.27], [0.02, 0.02, 25.71], [0.02, 2.1, 27.21], [3.63, 4.18, 6.69], [1.81, 3.13, 8.12], [1.81, 5.23, 9.56], [3.63, 4.19, 12.57], [1.81, 3.14, 14.0], [1.81, 5.24, 15.44], [3.63, 4.19, 18.45], [1.81, 3.14, 19.89], [1.81, 5.24, 21.32], [0.02, 4.17, 24.29], [1.83, 3.13, 25.71], [1.83, 5.22, 27.2], [1.81, 7.33, 6.69], [3.62, 6.27, 8.12], [3.63, 8.38, 9.56], [1.81, 7.33, 12.57], [0.0, 6.29, 14.0], [0.0, 8.38, 15.44], [1.81, 7.33, 18.45], [0.0, 6.29, 19.89], [0.0, 8.38, 21.32], [1.83, 7.32, 24.31], [0.02, 6.25, 25.72], [0.02, 8.38, 27.18], [3.63, 10.47, 6.69], [1.81, 9.42, 8.12], [1.81, 11.52, 9.56], [3.63, 10.48, 12.57], [1.81, 9.43, 14.0], [1.81, 11.53, 15.44], [3.63, 10.48, 18.45], [1.81, 9.43, 19.89], [1.81, 11.53, 21.32], [0.02, 10.48, 24.31], [1.83, 9.43, 25.71], [1.84, 11.54, 27.22], [1.81, 13.61, 6.69], [3.62, 12.56, 8.12], [3.63, 14.66, 9.56], [1.81, 13.62, 12.57], [0.0, 12.57, 14.0], [0.0, 14.67, 15.44], [1.81, 13.62, 18.45], [0.0, 12.57, 19.89], [0.0, 14.67, 21.32], [1.83, 13.63, 24.31], [0.02, 12.6, 25.73], [0.02, 14.69, 27.18], [3.63, 16.76, 6.69], [1.81, 15.7, 8.12], [1.81, 17.81, 9.56], [3.63, 16.77, 12.57], [1.81, 15.72, 14.0], [1.81, 17.81, 15.44], [3.63, 16.77, 18.45], [1.81, 15.72, 19.89], [1.81, 17.81, 21.32], [0.02, 16.78, 24.28], [1.83, 15.77, 25.71], [1.83, 17.85, 27.18], [0.12, 15.38, 50.88], [1.93, 13.48, 50.78], [1.93, 13.49, 48.33], [0.11, 15.38, 48.42], [0.11, 11.6, 45.71], [1.93, 13.49, 45.71], [1.93, 13.49, 43.12], [0.11, 11.6, 43.12], [0.11, 15.38, 40.52], [1.93, 13.49, 40.52], [1.93, 13.49, 37.92], [0.11, 15.38, 37.92], [0.11, 15.38, 35.33], [1.93, 13.49, 35.33], [1.94, 13.47, 32.72], [0.11, 15.38, 32.72], [0.13, 15.35, 30.18], [1.87, 13.54, 30.33], [0.12, 11.61, 50.88], [1.93, 9.71, 50.78], [1.93, 9.72, 48.33], [0.11, 11.61, 48.42], [0.11, 7.83, 45.71], [1.93, 9.72, 45.71], [1.93, 9.72, 43.12], [0.11, 7.83, 43.12], [0.11, 11.6, 40.52], [1.93, 9.72, 40.52], [1.93, 9.72, 37.92], [0.11, 11.6, 37.92], [0.11, 11.6, 35.33], [1.93, 9.72, 35.33], [1.94, 9.72, 32.72], [0.12, 11.61, 32.7], [0.13, 11.58, 30.11], [1.87, 9.77, 30.33], [0.12, 7.83, 50.88], [1.93, 5.94, 50.78], [1.93, 5.95, 48.33], [0.11, 7.83, 48.42], [0.11, 4.06, 45.71], [1.93, 5.95, 45.71], [1.93, 5.95, 43.12], [0.11, 4.06, 43.12], [0.11, 7.83, 40.52], [1.93, 5.95, 40.52], [1.93, 5.95, 37.92], [0.11, 7.83, 37.92], [0.11, 7.83, 35.33], [1.93, 5.95, 35.33], [1.94, 5.93, 32.72], [0.11, 7.83, 32.72], [0.13, 7.82, 30.18], [1.87, 6.01, 30.34], [0.12, 4.06, 50.88], [1.93, 2.16, 50.78], [1.93, 2.17, 48.33], [0.11, 4.06, 48.42], [0.11, 0.29, 45.71], [1.93, 2.17, 45.71], [1.93, 2.17, 43.12], [0.11, 0.29, 43.12], [0.11, 4.06, 40.52], [1.93, 2.17, 40.52], [1.93, 2.17, 37.92], [0.11, 4.06, 37.92], [0.11, 4.06, 35.33], [1.93, 2.17, 35.33], [1.94, 2.17, 32.7], [0.12, 4.05, 32.67], [0.14, 4.03, 30.11], [1.87, 2.22, 30.31], [0.12, 0.29, 50.88], [1.93, 17.25, 50.78], [1.93, 17.26, 48.33], [0.11, 0.29, 48.42], [0.11, 15.38, 45.71], [1.93, 17.26, 45.71], [1.93, 17.26, 43.12], [0.11, 15.38, 43.12], [0.11, 0.29, 40.52], [1.93, 17.26, 40.52], [1.93, 17.26, 37.92], [0.11, 0.29, 37.92], [0.11, 0.29, 35.33], [1.93, 17.26, 35.33], [1.94, 17.27, 32.72], [0.12, 0.29, 32.68], [0.15, 0.27, 30.11], [1.87, 17.3, 30.33]], "largest_force_eV_per_A": 0.018}, "notes_on_the_results": {"warnings": ["The slab of PrN carries a field, by which its levels are put 0.16 eV higher at the interface than in its middle. The values are less sure for that.", "r²SCAN all but closes PrN's gap, so its edges are less sure.", "The joined cell has next to no gap in r²SCAN, so the offsets depend on how the states there are filled."]}, "run_times": ["structure search with the learned potential PET-MAD and D3 (162 atoms): 141 s on 16 vCPUs (AMD EPYC).", "r²SCAN+rVV10 potentials and edges of a bulk crystal in our DFT code, 2 runs (2 to 3 atoms): 4 to 5 s each on 16 vCPUs (AMD EPYC).", "HSE06 band edges of a bulk crystal in our DFT code (3 atoms): 8 s on 16 vCPUs (AMD EPYC).", "HSE06 band edges of a bulk crystal in our DFT code (2 atoms): 28 s on 16 vCPUs (AMD EPYC).", "r²SCAN+rVV10 relaxation of a slab in our DFT code, 3 runs (72 to 162 atoms): 40 to 1,887 s each on 16 vCPUs (AMD EPYC).", "r²SCAN+rVV10 single point of a slab in our DFT code, 3 runs (72 to 162 atoms): 60 to 940 s each on 16 vCPUs (AMD EPYC, Intel Xeon)."]}